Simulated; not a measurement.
{"formula": "CuNiSe4", "space_group": "P2_1/c", "property": "magnetic ground state among collinear orders", "method": {"name": "r²SCAN", "program": "dft", "known_error": "On metals of V to Ni other than oxides and halides in our tests, it told rightly whether a magnet has a net moment or is an antiferromagnet in 82 of 96, made strong magnets' net moments 14% too large on average, and gave moments to 13 of 22 that have no magnetic order. Its competing phases and elements may have used any of our builds. Put on one zero, their energies agreed within 0.13 meV per atom in nine of ten, but about one magnetic run in fifty ended in another state."}, "notes": ["The moments are spins alone, and a site's is that within a sphere whose radius is about 0.4 of its atom's shortest bond.", "Plain r²SCAN's moments in the antiferromagnetic metals that we tested were about right where the measured ones are large, but 1 to 2 μB too high where those are about 2 μB or less. Plain r²SCAN also gives moments, small or large, to many metals that have no magnetic order.", "Without a U, r²SCAN can turn an insulating sulfide or selenide with moments into a metal, as r²SCAN did GaV₄S₈ in our tests, though most such metals had no gap in HSE06 either."], "caution": "Some of these results are doubtful; see the notes after them.", "structure": {"cell": {"a": 6.077, "b": 6.068, "c": 6.059, "beta": 90.49}, "sites": [["Cu", "2a", 0, 0, 0], ["Ni", "2d", 0.5, 0, 0.5], ["Se", "4e", 0.1163, 0.1088, 0.3901], ["Se", "4e", 0.3927, 0.6163, 0.384]], "relaxed_in": "r²SCAN", "starting_structure": "a guess, made by putting other elements into another crystal's structure, and relaxing or resizing it with learned potentials"}, "values": {"magnetic_order": "antiferromagnetic", "kind_of_order_is_decided_in_this_method": true, "net_moment_μB_per_formula_unit": 0.0, "site_moments_μB": {"Ni": [1.11, -1.11]}, "list_of_orders": [{"order": "the ground state's order (spins opposed in all of the Ni–Ni pairs at 4.28 Å, none at 6.05 Å and none at 6.11 Å)", "energy_meV_per_magnetic_atom": -32}, {"order": "parallel spins", "energy_meV_per_magnetic_atom": 0}, {"order": "spins opposed in all of the Ni–Ni pairs at 4.28 Å, none at 6.05 Å and all at 6.11 Å", "energy_meV_per_magnetic_atom": 6.8}, {"order": "spins opposed in half of the Ni–Ni pairs at 4.28 Å, half at 6.05 Å and none at 6.11 Å", "energy_meV_per_magnetic_atom": 12.2}]}, "ground_state": {"method": "r²SCAN", "program": "dft", "energy_above_hull_meV_per_atom": 0}, "notes_on_the_results": {"notes": ["By their coarse meshes of k-points, the list's energies can be several meV off.", "Spins are opposed in all of the Ni–Ni pairs at 4.29 Å and in none at 6.07 Å. The spins form alternating (001) layers, 3.0 Å apart.", "This is the lowest state found from 11 collinear starts. The list's distances and energies, per Ni, are from rougher runs with fewer k-points, on the structure relaxed from parallel spins. With the two compared states relaxed and with the full k-points, this state lies 31 meV per Ni below parallel spins. The list leaves out further states, from +38 up."]}}